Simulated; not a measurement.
{"material": "Pnma TaVO₅(101) on P4₂/mnm GeO₂(100)", "family": "junctions of semiconductors and insulators", "design": {"substrate": "GeO2", "film": "TaVO5", "fit": 1}, "method": "One abrupt interface between two stoichiometric slabs in vacuum, at 0 K, with the film strained to the substrate. Indices are on the axes of each space group's standard setting. Each crystal was relaxed beforehand in r²SCAN+rVV10 in VASP. The learned potential PET-MAD ranked its faces and endings, and with D3 chose the arrangement, and but for magnetic metals and some other magnets set the film's thinning and inner displacements and each slab's far face, which DFT holds as they are. r²SCAN+rVV10 in our DFT code (PAW, 480 eV, dipole correction) relaxed up to 6 Å on each side of the interface, and the same atoms of each slab alone, for up to three pairs of endings. The values are those of the pair with the highest work of separation less the cost of its two cuts, which is the potential's less what the bare slabs gain in DFT. Band edges are those of the unstrained bulk crystals in HSE06, plus any spin–orbit shift from r²SCAN in VASP, lined up by the atoms' potentials in each slab's middle, and followed to the interface along any field there.", "check_against_measurements": {"summary": "The valence offsets were compared with published measurements on 103 pairs, whatever face was measured, and the conduction offsets on 40, many of them derived from measured gaps. They were 0.91 and 0.93 eV off (root mean square). Half of the valence offsets were within 0.38 eV, but 19 missed by over 1 eV, and the worst by 3.9 eV. Sorted afterwards, those with a face that is said to be made neutral by a partly filled plane, or with a warning of a field, did no better than predicting no change, and those with a gap of over 6 eV were about 1.2 eV off. The work and the dipole are unchecked. About a fifth of the library was added after this comparison: most of its magnets, ordered alloys and semimetals, every crystal of over 24 atoms, and those with Pr, Nd or a noble gas.", "properties": {"valence offset": {"bar": "missed, with a mean error in a change of 0.92 eV, against a bar of 0.35 and 1.76 for predicting no change", "least_change_taken_as_resolved": "0.95 eV"}, "conduction offset": {"bar": "missed, with a mean error in a change of 0.70 eV, against a bar of 0.35 and 1.42 for predicting no change", "least_change_taken_as_resolved": "0.95 eV"}}}, "warnings": ["Only those faces of TaVO₅ that have small cells were tried, so it may have one of lower energy.", "Nothing tests how far the two crystals would react in time, or whether this interface could be grown. Other faces, endings or oxygen contents can give very different values."], "caution": "Some of these results are doubtful; see the notes after them.", "substrate": {"formula": "GeO2", "space_group": "P4_2/mnm", "lattice_lengths_A": [4.4, 4.4, 2.875], "face": "(100)", "cells_in_the_ending": 1, "outer_planes_before_relaxing": "O, Ge at 0.9 Å, O at 1.7 Å, O at 2.2 Å", "on_the_relaxed_bare_face": "each element's outermost atom lies at a depth of 0.0 Å for O and 1.0 Å for Ge", "hse06_gap_eV": 3.75, "r2scan_rvv10_gap_without_spin_orbit_coupling_eV": 2.51, "spin_orbit_coupling_included": true, "bare_ionisation_energy_eV": 9.57, "bare_electron_affinity_eV": 5.82}, "film": {"formula": "TaVO5", "space_group": "Pnma", "lattice_lengths_A": [11.886, 5.54, 6.951], "face": "(101)", "cells_in_the_ending": 1, "outer_planes_before_relaxing": "O, O₂ at 0.4 Å, V at 1.4 Å, V at 1.7 Å", "on_the_relaxed_bare_face": "each element's outermost atom lies at a depth of 0.0 Å for O, 1.5 Å for V and 2.4 Å for Ta", "note": "The lattice lengths are the unstrained crystal's, and the bare levels the strained film's.", "hse06_gap_eV": 3.5, "r2scan_rvv10_gap_without_spin_orbit_coupling_eV": 2.52, "spin_orbit_coupling_included": true, "bare_ionisation_energy_eV": 9.87, "bare_electron_affinity_eV": 6.37}, "fit": "1 cell of TaVO₅(101) on 6 of GeO₂(100), with [010] along [001], in 75.9 Å² and 228 atoms; the film is strained by +3.8% and −4.2% in the plane and −0.1% along its normal", "values": {"valence_offset_eV": -1.03, "conduction_offset_eV": -1.28, "work_of_separation_J_per_m2": 0.54, "shortest_distance_across_A": 1.95, "interface_dipole_eV": -0.73, "alignment": "staggered (type II), with the lower conduction edge in TaVO₅ and the higher valence edge in GeO₂"}, "standard_errors": {}, "definitions": {"valence_offset_eV": "The film's valence edge less the substrate's.", "conduction_offset_eV": "The film's conduction edge less the substrate's.", "work_of_separation_J_per_m2": "The energy to part the interface into two relaxed slabs, with the film still strained.", "shortest_distance_across_A": "The shortest distance between an atom of the substrate and one of the film.", "interface_dipole_eV": "How far joining raises the film's levels against the substrate's, from where a common vacuum level puts them."}, "search": ["the learned potential PET-MAD, with D3's dispersion, relaxed 32 placings, and has a work of separation of 0.50 J/m² for this one", "GeO₂ ends, before relaxing and in one cell of its face, in O, Ge at 0.9 Å, O at 1.7 Å, O at 2.2 Å", "TaVO₅ ends, before relaxing and in one cell of its face, in O, O₂ at 0.4 Å, V at 1.4 Å, V at 1.7 Å"], "other_endings": [], "bonding": "shortest distance across 1.95 Å (O–Ge, the film's atom first); contacts within 1.17 times their covalent radii and 0.7 Å of both atoms' shortest: O–Ge 2.6 per nm² at 1.95–2.02 Å, V–O 1.3 per nm² at 2.03 Å", "structure": {"cell_A": [[5.751, 0.0, 0.0], [0.0, 13.199, 0.0], [0.0, 0.0, 50.4]], "symbols": "O Ge O O Ge O O Ge O O Ge O O Ge O O Ge O O Ge O O Ge O O Ge O O Ge O O Ge O O Ge O O Ge O O Ge O O Ge O O Ge O O Ge O O Ge O O Ge O O Ge O O Ge O O Ge O O Ge O O Ge O O Ge O O Ge O O Ge O O Ge O O Ge O O Ge O O Ge O O Ge O O Ge O O Ge O O Ge O O Ge O O Ge O O Ge O O Ge O O Ge O O Ge O O Ge O O Ge O O Ge O O Ge O O Ge O O Ge O O Ge O O O O V V O O O O Ta O Ta O O O O Ta O Ta O O O O V V O O O O O O V V O O O O Ta O Ta O O O O Ta O Ta O O O O V V O O O O O O V V O O O O Ta O Ta O O O O Ta O Ta O O O O V V O O O", "substrate_atoms": 144, "positions_from_the_learned_potential_A": [[5.75, 1.6, 6.74], [1.44, 2.12, 7.71], [0.0, 3.2, 8.48], [1.44, 0.92, 9.1], [0.0, 0.0, 9.91], [1.44, 3.54, 10.75], [5.75, 1.34, 11.26], [1.44, 2.2, 12.11], [0.0, 3.06, 12.97], [1.44, 0.86, 13.46], [0.0, 0.0, 14.31], [1.44, 3.54, 15.17], [0.0, 1.34, 15.66], [1.44, 2.2, 16.51], [0.0, 3.06, 17.37], [1.44, 0.86, 17.86], [0.0, 0.0, 18.71], [1.43, 3.55, 19.56], [5.75, 1.33, 20.08], [1.41, 2.21, 20.96], [5.74, 3.11, 21.8], [1.45, 0.93, 22.35], [5.73, 13.16, 23.19], [1.45, 3.77, 24.12], [5.75, 6.0, 6.74], [1.44, 6.52, 7.71], [0.0, 7.6, 8.48], [1.44, 5.32, 9.1], [0.0, 4.4, 9.91], [1.44, 7.94, 10.75], [5.75, 5.74, 11.26], [1.44, 6.6, 12.11], [0.0, 7.46, 12.97], [1.44, 5.26, 13.46], [0.0, 4.4, 14.31], [1.44, 7.94, 15.17], [0.0, 5.74, 15.66], [1.44, 6.6, 16.51], [0.0, 7.46, 17.37], [1.44, 5.26, 17.86], [0.0, 4.4, 18.71], [1.44, 7.94, 19.57], [0.0, 5.75, 20.07], [1.45, 6.57, 20.92], [0.02, 7.5, 21.74], [1.46, 5.38, 22.33], [5.72, 4.51, 23.34], [1.51, 8.35, 24.1], [5.75, 10.4, 6.74], [1.44, 10.92, 7.71], [0.0, 12.0, 8.48], [1.44, 9.72, 9.1], [0.0, 8.8, 9.91], [1.44, 12.34, 10.75], [5.75, 10.14, 11.26], [1.44, 11.0, 12.11], [0.0, 11.85, 12.97], [1.44, 9.65, 13.46], [0.0, 8.8, 14.31], [1.44, 12.34, 15.17], [0.0, 10.14, 15.66], [1.44, 11.0, 16.51], [0.0, 11.85, 17.37], [1.44, 9.65, 17.86], [0.0, 8.8, 18.71], [1.43, 12.33, 19.53], [5.74, 10.13, 20.05], [1.43, 11.03, 20.87], [5.75, 11.91, 21.71], [1.46, 9.79, 22.25], [0.08, 8.78, 23.02], [1.45, 12.39, 24.0], [2.87, 1.6, 6.74], [4.31, 2.12, 7.71], [2.88, 3.2, 8.48], [4.31, 0.92, 9.1], [2.88, 0.0, 9.91], [4.31, 3.54, 10.75], [2.88, 1.34, 11.26], [4.31, 2.2, 12.11], [2.88, 3.06, 12.97], [4.31, 0.86, 13.46], [2.88, 0.0, 14.31], [4.31, 3.54, 15.17], [2.88, 1.34, 15.66], [4.31, 2.2, 16.51], [2.88, 3.06, 17.37], [4.31, 0.86, 17.86], [2.88, 0.0, 18.71], [4.31, 3.55, 19.57], [2.87, 1.34, 20.08], [4.32, 2.21, 20.97], [2.86, 3.1, 21.74], [4.28, 0.93, 22.34], [2.86, 13.04, 23.07], [4.23, 3.76, 24.11], [2.87, 6.0, 6.74], [4.31, 6.52, 7.71], [2.88, 7.6, 8.48], [4.31, 5.32, 9.1], [2.88, 4.4, 9.91], [4.31, 7.94, 10.75], [2.88, 5.74, 11.26], [4.31, 6.6, 12.11], [2.88, 7.46, 12.97], [4.31, 5.26, 13.46], [2.88, 4.4, 14.31], [4.31, 7.94, 15.17], [2.88, 5.74, 15.66], [4.31, 6.6, 16.51], [2.88, 7.46, 17.37], [4.31, 5.26, 17.86], [2.88, 4.4, 18.71], [4.32, 7.94, 19.57], [2.88, 5.76, 20.06], [4.32, 6.57, 20.92], [2.89, 7.51, 21.74], [4.28, 5.38, 22.33], [2.84, 4.3, 23.11], [4.4, 8.24, 24.05], [2.87, 10.4, 6.74], [4.31, 10.92, 7.71], [2.88, 12.0, 8.48], [4.31, 9.72, 9.1], [2.88, 8.8, 9.91], [4.31, 12.34, 10.75], [2.88, 10.14, 11.26], [4.31, 11.0, 12.11], [2.88, 11.85, 12.97], [4.31, 9.65, 13.46], [2.88, 8.8, 14.31], [4.31, 12.34, 15.17], [2.88, 10.14, 15.66], [4.31, 11.0, 16.51], [2.88, 11.85, 17.37], [4.31, 9.65, 17.86], [2.88, 8.8, 18.71], [4.31, 12.33, 19.53], [2.88, 10.14, 20.05], [4.32, 11.02, 20.88], [2.87, 11.89, 21.66], [4.33, 9.78, 22.33], [2.91, 8.75, 23.05], [4.26, 12.39, 23.99], [2.75, 13.03, 43.66], [1.46, 7.48, 43.46], [4.04, 7.48, 43.45], [2.74, 7.11, 42.6], [2.75, 0.25, 42.15], [2.74, 5.19, 42.28], [2.74, 2.1, 42.12], [1.24, 12.87, 41.43], [4.25, 12.87, 41.43], [2.74, 3.73, 41.23], [2.74, 8.13, 41.01], [5.62, 11.76, 40.53], [1.25, 3.82, 40.15], [1.28, 10.48, 40.35], [4.21, 10.48, 40.35], [4.24, 3.83, 40.15], [2.74, 9.39, 39.7], [5.62, 12.42, 38.81], [5.62, 4.03, 38.79], [1.27, 8.3, 38.73], [4.21, 8.29, 38.73], [5.62, 5.9, 38.87], [5.62, 2.02, 38.66], [5.62, 7.56, 38.22], [5.62, 0.61, 37.74], [2.75, 10.26, 37.72], [1.31, 4.02, 37.39], [4.19, 4.02, 37.38], [1.31, 0.55, 36.88], [4.18, 0.55, 36.88], [5.62, 7.5, 36.53], [2.75, 3.96, 36.48], [2.75, 10.24, 36.02], [2.74, 2.53, 35.56], [2.74, 11.84, 35.47], [1.31, 9.56, 35.45], [4.2, 9.57, 35.45], [2.74, 0.58, 35.39], [2.74, 5.17, 35.27], [5.62, 8.31, 34.72], [1.31, 0.61, 34.14], [1.31, 7.2, 34.13], [4.18, 7.2, 34.14], [4.18, 0.61, 34.14], [2.75, 6.1, 33.55], [5.62, 9.24, 33.0], [5.62, 0.63, 32.88], [1.32, 4.84, 32.81], [4.17, 4.84, 32.82], [5.62, 2.56, 32.8], [5.62, 11.88, 32.72], [5.62, 4.17, 32.24], [5.62, 10.45, 31.79], [2.75, 6.91, 31.74], [1.31, 0.66, 31.4], [4.19, 0.66, 31.39], [1.31, 10.39, 30.89], [4.18, 10.39, 30.88], [5.63, 4.15, 30.53], [2.74, 0.61, 30.52], [2.77, 6.85, 30.05], [2.71, 12.39, 29.61], [2.81, 8.5, 29.44], [1.35, 6.13, 29.53], [4.16, 6.09, 29.54], [2.74, 10.37, 29.51], [2.77, 2.0, 29.43], [5.66, 5.04, 28.58], [1.39, 10.42, 28.11], [1.37, 3.95, 27.9], [4.2, 3.92, 27.91], [4.17, 10.6, 28.21], [2.78, 2.68, 27.72], [5.62, 6.32, 27.26], [5.61, 10.51, 27.08], [1.35, 1.49, 26.94], [4.16, 1.49, 26.87], [5.66, 12.27, 26.39], [5.4, 8.91, 26.24], [5.65, 0.86, 26.22], [4.93, 7.0, 25.66], [5.71, 5.99, 24.57], [3.43, 6.54, 25.79], [5.71, 1.29, 24.65]], "relaxed_positions_A": [[5.75, 1.6, 6.74], [1.44, 2.12, 7.71], [0.0, 3.2, 8.48], [1.44, 0.92, 9.1], [0.0, 0.0, 9.91], [1.44, 3.54, 10.75], [5.75, 1.34, 11.26], [1.44, 2.2, 12.11], [0.0, 3.06, 12.97], [1.44, 0.86, 13.46], [0.0, 0.0, 14.31], [1.44, 3.54, 15.17], [0.0, 1.34, 15.66], [1.44, 2.2, 16.51], [0.0, 3.06, 17.37], [1.44, 0.86, 17.86], [0.0, 0.0, 18.71], [1.43, 3.55, 19.57], [5.75, 1.33, 20.08], [1.42, 2.21, 20.95], [5.75, 3.11, 21.8], [1.44, 0.94, 22.34], [5.73, 13.15, 23.16], [1.44, 3.75, 24.1], [5.75, 6.0, 6.74], [1.44, 6.52, 7.71], [0.0, 7.6, 8.48], [1.44, 5.32, 9.1], [0.0, 4.4, 9.91], [1.44, 7.94, 10.75], [5.75, 5.74, 11.26], [1.44, 6.6, 12.11], [0.0, 7.46, 12.97], [1.44, 5.26, 13.46], [0.0, 4.4, 14.31], [1.44, 7.94, 15.17], [0.0, 5.74, 15.66], [1.44, 6.6, 16.51], [0.0, 7.46, 17.37], [1.44, 5.26, 17.86], [0.0, 4.4, 18.71], [1.44, 7.95, 19.57], [0.0, 5.75, 20.06], [1.45, 6.56, 20.91], [0.02, 7.5, 21.75], [1.46, 5.38, 22.33], [5.71, 4.46, 23.31], [1.5, 8.35, 24.08], [5.75, 10.4, 6.74], [1.44, 10.92, 7.71], [0.0, 12.0, 8.48], [1.44, 9.72, 9.1], [0.0, 8.8, 9.91], [1.44, 12.34, 10.75], [5.75, 10.14, 11.26], [1.44, 11.0, 12.11], [0.0, 11.85, 12.97], [1.44, 9.65, 13.46], [0.0, 8.8, 14.31], [1.44, 12.34, 15.17], [0.0, 10.14, 15.66], [1.44, 11.0, 16.51], [0.0, 11.85, 17.37], [1.44, 9.65, 17.86], [0.0, 8.8, 18.71], [1.43, 12.33, 19.53], [5.74, 10.13, 20.06], [1.43, 11.03, 20.86], [5.75, 11.9, 21.71], [1.46, 9.79, 22.25], [0.07, 8.78, 23.0], [1.45, 12.4, 23.98], [2.87, 1.6, 6.74], [4.31, 2.12, 7.71], [2.88, 3.2, 8.48], [4.31, 0.92, 9.1], [2.88, 0.0, 9.91], [4.31, 3.54, 10.75], [2.88, 1.34, 11.26], [4.31, 2.2, 12.11], [2.88, 3.06, 12.97], [4.31, 0.86, 13.46], [2.88, 0.0, 14.31], [4.31, 3.54, 15.17], [2.88, 1.34, 15.66], [4.31, 2.2, 16.51], [2.88, 3.06, 17.37], [4.31, 0.86, 17.86], [2.88, 0.0, 18.71], [4.31, 3.55, 19.57], [2.88, 1.33, 20.08], [4.33, 2.21, 20.95], [2.87, 3.09, 21.74], [4.28, 0.94, 22.34], [2.86, 13.04, 23.06], [4.23, 3.73, 24.09], [2.87, 6.0, 6.74], [4.31, 6.52, 7.71], [2.88, 7.6, 8.48], [4.31, 5.32, 9.1], [2.88, 4.4, 9.91], [4.31, 7.94, 10.75], [2.88, 5.74, 11.26], [4.31, 6.6, 12.11], [2.88, 7.46, 12.97], [4.31, 5.26, 13.46], [2.88, 4.4, 14.31], [4.31, 7.94, 15.17], [2.88, 5.74, 15.66], [4.31, 6.6, 16.51], [2.88, 7.46, 17.37], [4.31, 5.26, 17.86], [2.88, 4.4, 18.71], [4.32, 7.95, 19.58], [2.88, 5.75, 20.05], [4.32, 6.56, 20.91], [2.89, 7.51, 21.74], [4.28, 5.37, 22.32], [2.84, 4.29, 23.11], [4.4, 8.22, 24.04], [2.87, 10.4, 6.74], [4.31, 10.92, 7.71], [2.88, 12.0, 8.48], [4.31, 9.72, 9.1], [2.88, 8.8, 9.91], [4.31, 12.34, 10.75], [2.88, 10.14, 11.26], [4.31, 11.0, 12.11], [2.88, 11.85, 12.97], [4.31, 9.65, 13.46], [2.88, 8.8, 14.31], [4.31, 12.34, 15.17], [2.88, 10.14, 15.66], [4.31, 11.0, 16.51], [2.88, 11.85, 17.37], [4.31, 9.65, 17.86], [2.88, 8.8, 18.71], [4.32, 12.34, 19.53], [2.88, 10.13, 20.05], [4.32, 11.03, 20.87], [2.87, 11.88, 21.66], [4.33, 9.79, 22.33], [2.9, 8.76, 23.03], [4.26, 12.39, 23.98], [2.75, 13.06, 43.66], [1.46, 7.51, 43.47], [4.04, 7.51, 43.45], [2.75, 7.14, 42.6], [2.75, 0.28, 42.15], [2.75, 5.23, 42.28], [2.75, 2.13, 42.12], [1.24, 12.9, 41.44], [4.26, 12.9, 41.43], [2.75, 3.76, 41.24], [2.74, 8.16, 41.02], [5.62, 11.79, 40.54], [1.25, 3.86, 40.16], [1.28, 10.51, 40.35], [4.21, 10.51, 40.35], [4.24, 3.86, 40.16], [2.75, 9.42, 39.7], [5.62, 12.45, 38.81], [5.62, 4.07, 38.79], [1.27, 8.33, 38.73], [4.22, 8.32, 38.73], [5.63, 5.93, 38.87], [5.62, 2.05, 38.66], [5.62, 7.59, 38.23], [5.62, 0.64, 37.75], [2.75, 10.29, 37.73], [1.31, 4.05, 37.39], [4.19, 4.05, 37.39], [1.31, 0.58, 36.88], [4.19, 0.59, 36.88], [5.62, 7.53, 36.53], [2.75, 3.99, 36.48], [2.75, 10.27, 36.03], [2.75, 2.56, 35.56], [2.75, 11.88, 35.47], [1.31, 9.59, 35.45], [4.21, 9.6, 35.45], [2.75, 0.61, 35.39], [2.74, 5.2, 35.27], [5.63, 8.34, 34.72], [1.31, 0.64, 34.14], [1.31, 7.23, 34.13], [4.19, 7.24, 34.14], [4.19, 0.64, 34.14], [2.75, 6.13, 33.55], [5.62, 9.27, 33.0], [5.62, 0.66, 32.88], [1.32, 4.88, 32.82], [4.17, 4.87, 32.82], [5.62, 2.6, 32.8], [5.63, 11.92, 32.72], [5.62, 4.2, 32.24], [5.62, 10.48, 31.8], [2.75, 6.94, 31.74], [1.31, 0.69, 31.4], [4.19, 0.69, 31.39], [1.31, 10.42, 30.89], [4.19, 10.42, 30.89], [5.64, 4.17, 30.55], [2.75, 0.65, 30.51], [2.77, 6.87, 30.04], [2.72, 12.43, 29.6], [2.8, 8.53, 29.46], [1.34, 6.16, 29.53], [4.18, 6.13, 29.54], [2.74, 10.41, 29.48], [2.77, 2.02, 29.42], [5.66, 5.07, 28.55], [1.38, 10.44, 28.12], [1.37, 3.97, 27.91], [4.21, 3.94, 27.92], [4.16, 10.6, 28.19], [2.78, 2.7, 27.69], [5.63, 6.33, 27.23], [5.61, 10.54, 27.05], [1.36, 1.51, 26.94], [4.16, 1.51, 26.88], [5.66, 12.3, 26.38], [5.42, 8.95, 26.22], [5.66, 0.89, 26.21], [4.92, 7.02, 25.59], [5.7, 5.97, 24.55], [3.43, 6.53, 25.79], [5.71, 1.31, 24.65]], "largest_force_eV_per_A": 0.175}, "notes_on_the_results": {"warnings": ["Alone, the slab of TaVO₅ has states deep in its gap, as a face that isn't fully reconstructed does. Its bare levels, the dipole and the work may therefore be far from a real surface's, and so may the line-up where the crystals hardly bond.", "The joined cell has rearranged, moving an atom of O in TaVO₅ by 1.8 Å, and another search could end elsewhere.", "Alone, the slab of TaVO₅ has rearranged, moving an atom of O by 2.9 Å. Its bare levels are that slab's, and the work is measured against it."]}, "run_times": ["structure search with the learned potential PET-MAD and D3 (228 atoms): 720 s on 16 vCPUs (AMD EPYC).", "r²SCAN+rVV10 potentials and edges of a bulk crystal in our DFT code, 2 runs (6 to 28 atoms): 4 to 12 s each on 16 vCPUs (AMD EPYC, Intel Xeon).", "HSE06 band edges of a bulk crystal in our DFT code (6 atoms): 5 s on 16 vCPUs (AMD EPYC).", "HSE06 band edges of a bulk crystal in our DFT code (28 atoms): 8 s on 60 vCPUs (AMD EPYC).", "r²SCAN+rVV10 relaxation of a slab in our DFT code, 3 runs (84 to 228 atoms): 191 to 3,124 s each on 16 vCPUs (Intel Xeon).", "r²SCAN+rVV10 single point of a slab in our DFT code, 3 runs (84 to 228 atoms): 62 to 380 s each on 16 vCPUs (AMD EPYC, Intel Xeon)."]}